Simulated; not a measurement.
{"series": "Ordered monolayers: R = butyl; Si(111), with one OH on each top Si atom; 3.13 molecules per nm²", "what_changes": "the head", "about": "These values are gathered from the members' own records, and the series may have further members that aren't given here. A pair of members is compared in the methods that have both. The methods disagree on it if two put it in opposite orders, each by more than any stated margin, and it's otherwise too close to tell if one is within that margin. Signs are counted likewise. A percentage is null where the mean size is within the margin. Agreement between methods doesn't show that they're right.", "quantities": [{"quantity": "the energy of the equation, per molecule, in eV", "methods_and_checks": ["Plane-wave PAW DFT in VASP 6.6.1, at 0 K with no vibrations. rev-vdW-DF2 relaxed the structures, and r²SCAN+rVV10, optB88-vdW and BEEF-vdW are single points on those. These calculations missed our marks against measured monolayers, as their changes of work function are off by 69 to 87%, mostly too negative, and their energies are unchecked. A second, harder search of 55 random layers found a packing over 0.1 eV lower for 3 of them, by up to 0.3 eV (16%). It moved their changes of work function, which depend strongly on the packing, by about 0.14 eV (12%) on average, and by up to 1.6 eV."], "members": [{"member": "O–H* + R–Si(OH)₃ → O–Si(OH)₂R* + H₂O", "rev-vdW-DF2": -1.33, "r²SCAN+rVV10": -1.32, "optB88-vdW": -1.52, "BEEF-vdW": -0.94}, {"member": "O–H* + R–SiMe₂(NMe₂) → O–SiMe₂R* + HNMe₂", "note": "This layer is overcrowded: in rev-vdW-DF2 that of 2.61 per nm², at -1.03 eV a molecule, is lower even per area.", "rev-vdW-DF2": -0.69, "r²SCAN+rVV10": -0.75, "optB88-vdW": -0.92, "BEEF-vdW": -0.44}], "agreement": {"margin": 0.1, "all methods": {"on_each_member's_sign": {"agree": 2, "disagree": 0}, "on_each_pair's_order": {"agree": 1, "disagree": 0}}, "r²SCAN+rVV10 against rev-vdW-DF2": {"on_each_member's_sign": {"agree": 2, "disagree": 0}, "on_each_pair's_order": {"agree": 1, "disagree": 0}, "mean_difference": -0.025, "mean_absolute_difference_as_percent_of_the_mean_size": 3.5, "mean_absolute_difference_in_changes_between_members_as_percent_of_their_mean_size": 10.9}, "optB88-vdW against rev-vdW-DF2": {"on_each_member's_sign": {"agree": 2, "disagree": 0}, "on_each_pair's_order": {"agree": 1, "disagree": 0}, "mean_difference": -0.21, "mean_absolute_difference_as_percent_of_the_mean_size": 20.8, "mean_absolute_difference_in_changes_between_members_as_percent_of_their_mean_size": 6.3}, "BEEF-vdW against rev-vdW-DF2": {"on_each_member's_sign": {"agree": 2, "disagree": 0}, "on_each_pair's_order": {"agree": 1, "disagree": 0}, "mean_difference": 0.32, "mean_absolute_difference_as_percent_of_the_mean_size": 31.7, "mean_absolute_difference_in_changes_between_members_as_percent_of_their_mean_size": 21.9}}}, {"quantity": "the change of work function, in eV", "methods_and_checks": ["Plane-wave PAW DFT in VASP 6.6.1, at 0 K with no vibrations. rev-vdW-DF2 relaxed the structures, and r²SCAN+rVV10, optB88-vdW and BEEF-vdW are single points on those. These calculations missed our marks against measured monolayers, as their changes of work function are off by 69 to 87%, mostly too negative, and their energies are unchecked. A second, harder search of 55 random layers found a packing over 0.1 eV lower for 3 of them, by up to 0.3 eV (16%). It moved their changes of work function, which depend strongly on the packing, by about 0.14 eV (12%) on average, and by up to 1.6 eV."], "members": [{"member": "O–H* + R–Si(OH)₃ → O–Si(OH)₂R* + H₂O", "rev-vdW-DF2": 0.27, "r²SCAN+rVV10": 0.3, "optB88-vdW": 0.26, "BEEF-vdW": 0.23}, {"member": "O–H* + R–SiMe₂(NMe₂) → O–SiMe₂R* + HNMe₂", "note": "This layer is overcrowded: in rev-vdW-DF2 that of 2.61 per nm², at -1.03 eV a molecule, is lower even per area.", "rev-vdW-DF2": -0.39, "r²SCAN+rVV10": -0.36, "optB88-vdW": -0.39, "BEEF-vdW": -0.41}], "agreement": {"margin": 0.3, "all methods": {"on_each_member's_sign": {"agree": 1, "disagree": 0, "too_close_to_tell": 1}, "on_each_pair's_order": {"agree": 1, "disagree": 0}}, "r²SCAN+rVV10 against rev-vdW-DF2": {"on_each_member's_sign": {"agree": 1, "disagree": 0, "too_close_to_tell": 1}, "on_each_pair's_order": {"agree": 1, "disagree": 0}, "mean_difference": 0.03, "mean_absolute_difference_as_percent_of_the_mean_size": 9.1, "mean_absolute_difference_in_changes_between_members_as_percent_of_their_mean_size": 0.0}, "optB88-vdW against rev-vdW-DF2": {"on_each_member's_sign": {"agree": 1, "disagree": 0, "too_close_to_tell": 1}, "on_each_pair's_order": {"agree": 1, "disagree": 0}, "mean_difference": -0.005, "mean_absolute_difference_as_percent_of_the_mean_size": 1.5, "mean_absolute_difference_in_changes_between_members_as_percent_of_their_mean_size": 1.5}, "BEEF-vdW against rev-vdW-DF2": {"on_each_member's_sign": {"agree": 1, "disagree": 0, "too_close_to_tell": 1}, "on_each_pair's_order": {"agree": 1, "disagree": 0}, "mean_difference": -0.03, "mean_absolute_difference_as_percent_of_the_mean_size": 9.1, "mean_absolute_difference_in_changes_between_members_as_percent_of_their_mean_size": 3.0}}}]}